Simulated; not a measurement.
{"formula": "Ac3RuO6(BO3)", "space_group": "P6_3", "property": "orbital make-up of the electronic states", "method": {"name": "r²SCAN, with Löwdin's projections of the states", "program": "our DFT code", "known_error": "In our tests on 61 crystals, our DFT code and VASP agreed within 0.05 eV on a centre and 1 point on a share nine times in ten, but another choice of orbitals often changes a share by 10 to 60% of itself, and typically moves a centre by 0.1 eV, or by 0.3 for an early metal's d and 0.7 for a metal's p."}, "notes": ["Our DFT code projects the states on free atoms' orbitals, made orthogonal by Löwdin's method, and our own script averages over energy, so counts and shares are approximate.", "A shell's centre is the mean energy of the middle 80% of its filled states, over all its element's atoms, and its marks are the means around their 10% and 90% points. Its count includes its share of the bonds, so a formally empty shell has one too.", "What a shell has below the lowest energy that is counted, as in the 2s bands of N, O and F, is left out, so its count can be short.", "Energies are from the valence-band top, and states are counted down to −12 eV. A shell may have gaps between its marks, so its centre is a mean and needn't be a level. Weight in a distant band can pull a mark far out, and the centre too.", "The shares of the highest filled and the lowest empty state are means over any states that are degenerate with them. Those within 0.3 eV can differ, since a flatter band nearby can outweigh that state.", "The rest of the states lies in shells that aren't named, such as most elements' outer s, or in no orbital, as between the atoms. Most metals' empty p shells aren't projected on, so their neighbours' counts and shares take in part of that weight.", "The d shell of Ac is wide enough to take in part of the neighbours' states, so its weight in the filled states can be too high.", "The f shell of Ac is empty in the free atom, so its count is mixed in from other states, and its weight in the filled states depends much on the projection.", "The values leave out spin–orbit coupling.", "The remaining notes are on the crystal's structure and ground state.", "The magnetic orders were compared without spin–orbit coupling, which is strong on Ru, and can change which is lowest.", "r²SCAN can choose the wrong magnetic order, or give one to a crystal that really has none."], "caution": "The crystal's structure or ground state is in some doubt; see the notes after the results.", "values": {"filled_shells": {"Ac 6d": {"electrons_per_atom": 1.0, "centre_eV": -3.17, "lower_mark_eV": -5.6, "upper_mark_eV": -1.3}, "Ac 5f": {"electrons_per_atom": 0.4, "centre_eV": -2.65, "lower_mark_eV": -5.3, "upper_mark_eV": -1.0}, "Ru 4d": {"electrons_per_atom": 5.4, "centre_eV": -4.78, "lower_mark_eV": -5.9, "upper_mark_eV": -0.6}, "B 2p": {"electrons_per_atom": 1.0, "centre_eV": -4.79, "lower_mark_eV": -5.5, "upper_mark_eV": -3.4}, "O 2p": {"electrons_per_atom": 4.7, "centre_eV": -2.73, "lower_mark_eV": -5.4, "upper_mark_eV": -1.1}}, "shares_within_0.3_eV_of_the_valence_band_top_percent": {"O 2p": 54, "Ru 4d": 37, "Ac 6d": 4, "Ac 5f": 2, "the rest": 4}, "shares_within_0.3_eV_of_the_conduction_band_bottom_percent": {"O 2p": 50, "Ru 4d": 41, "Ac 6d": 4, "Ac 5f": 2, "the rest": 4}, "shares_of_the_highest_filled_state_percent": {"O 2p": 56, "Ru 4d": 35, "Ac 6d": 3, "Ac 5f": 2, "the rest": 4}, "shares_of_the_lowest_empty_state_percent": {"O 2p": 45, "Ru 4d": 44, "Ac 6d": 5, "Ac 5f": 2, "the rest": 4}}, "structure": {"cell": {"a": 9.047, "c": 5.819}, "sites": [["Ac", "6c", 0.0803, 0.3602, 0], ["Ru", "2b", "1/3", "2/3", 0.4549], ["B", "2a", 0, 0, 0.3389], ["O", "6c", 0.0383, 0.1678, 0.3452], ["O", "6c", 0.1437, 0.6194, 0.2428], ["O", "6c", 0.2579, 0.4751, 0.6477]], "relaxed_in": "r²SCAN", "starting_structure": "a guess, made by putting other elements into another crystal's structure, and relaxing or resizing it with learned potentials"}, "ground_state": {"method": "r²SCAN", "program": "our DFT code", "energy_above_hull_meV_per_atom": 5, "magnetic_order": "antiferromagnetic"}, "notes_on_the_results": {"notes": ["The remaining notes are on the crystal's structure and ground state.", "In its magnetic order, a distortion strains the crystal by up to 1.0% and shifts atoms by up to 0.09 Å, which is averaged out in the structure that is given.", "Without a U, the gap in r²SCAN of a compound with moments on an open d shell can be several times too narrow."]}, "run_times": {"this_property": ["Our DFT code, r²SCAN single point with density of states (56 atoms, 60 k-points, 280-point k-mesh for the density of states, spin-polarised): 22 min on 16 vCPUs (AMD EPYC)."]}}